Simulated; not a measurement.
{"series": "Wet etching by H₃O⁺ (hydrolysis), with 2 further water molecules: Si–NH₂, with NH₂ or OH on the centre", "what_changes": "the number of OH groups on the centre", "about": "These values are gathered from the members' own records, and the series may have further members that aren't given here. A pair of members is compared in the methods that have both. The methods disagree on it if two put it in opposite orders, each by more than any stated margin, and it's otherwise too close to tell if one is within that margin. Signs are counted likewise. A percentage is null where the mean size is within the margin. Agreement between methods doesn't show that they're right.", "quantities": [{"quantity": "the free-energy barrier at 25 °C, in kJ/mol, as the largest rise from the separate reactants, their complex or an intermediate", "methods_and_checks": ["Each cluster is a free molecule, whose name gives the bond that breaks after a dash, or as atoms 1 and 2 of its SMILES, and one step's rate isn't a film's etch rate. The functionals' values are def2-TZVPD single points by PySCF 2.15.1, in SMD water unless another continuum is named, on B3LYP-D4's structures, which a learned potential proposed, and with B3LYP-D4's vibrations. Any CCSD(T) is Psi4 1.11's DLPNO, with MP2's correction to the basis limit and ωB97M-V's solvation. The separate reactants are the cluster alone, and the etchant with its waters, each at 1 mol/L but for water, which is pure. Every method's barrier is along the path whose top is the lowest found by ωB97M-V, though it may start from a minimum beside that path, and every method's highest free energy is on that same path, which needn't be the lowest by the other methods. These calculations missed their check against measurements. ωB97M-V's barriers are 13 kJ/mol (17%) off on average for molecules in water, and order 49 of 53 clearly different pairs rightly, but its differences are about as far off as the measured ones are large. Against films' etch rates it's 27 kJ/mol (30%) off for Si, Ge and their compounds, and 44 (54%) too low for metals' oxides. It orders only 24 of 35 clear pairs of films rightly, and wrongly makes nitride faster than silica in dilute HF, and Ge slower than Si in H₂O₂.", "Water's own path also runs in such a bath, so a barrier above water's doesn't mean that this etchant slows the step."], "members": [{"member": "Si(NH₂)₃–NH₂", "note": "Associative.", "ωB97M-V": 34.6, "PBE0-D3(BJ)": 36.3, "r²SCAN-D4": 37.9, "LC-ωPBE-D3(BJ)": 39.0, "CCSD(T)": 39.3, "ωB97M-V in C-PCM": 30.4}, {"member": "Si(OH)₃–NH₂", "note": "Associative.", "ωB97M-V": 32.2, "PBE0-D3(BJ)": 30.2, "r²SCAN-D4": 26.8, "LC-ωPBE-D3(BJ)": 36.6, "CCSD(T)": 37.3, "ωB97M-V in C-PCM": 35.6}], "agreement": {"margin": 4.0, "all methods": {"on_each_member's_sign": {"agree": 2, "disagree": 0}, "on_each_pair's_order": {"agree": 0, "disagree": 1}}, "PBE0-D3(BJ) against ωB97M-V": {"on_each_member's_sign": {"agree": 2, "disagree": 0}, "on_each_pair's_order": {"agree": 0, "disagree": 0, "too_close_to_tell": 1}, "mean_difference": -0.15, "mean_absolute_difference_as_percent_of_the_mean_size": 5.5, "mean_absolute_difference_in_changes_between_members_as_percent_of_their_mean_size": null}, "r²SCAN-D4 against ωB97M-V": {"on_each_member's_sign": {"agree": 2, "disagree": 0}, "on_each_pair's_order": {"agree": 0, "disagree": 0, "too_close_to_tell": 1}, "mean_difference": -1.05, "mean_absolute_difference_as_percent_of_the_mean_size": 13.0, "mean_absolute_difference_in_changes_between_members_as_percent_of_their_mean_size": null}, "LC-ωPBE-D3(BJ) against ωB97M-V": {"on_each_member's_sign": {"agree": 2, "disagree": 0}, "on_each_pair's_order": {"agree": 0, "disagree": 0, "too_close_to_tell": 1}, "mean_difference": 4.4, "mean_absolute_difference_as_percent_of_the_mean_size": 13.2, "mean_absolute_difference_in_changes_between_members_as_percent_of_their_mean_size": null}, "CCSD(T) against ωB97M-V": {"on_each_member's_sign": {"agree": 2, "disagree": 0}, "on_each_pair's_order": {"agree": 0, "disagree": 0, "too_close_to_tell": 1}, "mean_difference": 4.9, "mean_absolute_difference_as_percent_of_the_mean_size": 14.7, "mean_absolute_difference_in_changes_between_members_as_percent_of_their_mean_size": null}, "ωB97M-V in C-PCM against ωB97M-V": {"on_each_member's_sign": {"agree": 2, "disagree": 0}, "on_each_pair's_order": {"agree": 0, "disagree": 0, "too_close_to_tell": 1}, "mean_difference": -0.4, "mean_absolute_difference_as_percent_of_the_mean_size": 11.4, "mean_absolute_difference_in_changes_between_members_as_percent_of_their_mean_size": null}}}, {"quantity": "the path's highest free energy above the separate reactants at 25 °C, in kJ/mol", "methods_and_checks": ["Each cluster is a free molecule, whose name gives the bond that breaks after a dash, or as atoms 1 and 2 of its SMILES, and one step's rate isn't a film's etch rate. The functionals' values are def2-TZVPD single points by PySCF 2.15.1, in SMD water unless another continuum is named, on B3LYP-D4's structures, which a learned potential proposed, and with B3LYP-D4's vibrations. Any CCSD(T) is Psi4 1.11's DLPNO, with MP2's correction to the basis limit and ωB97M-V's solvation. The separate reactants are the cluster alone, and the etchant with its waters, each at 1 mol/L but for water, which is pure. Every method's barrier is along the path whose top is the lowest found by ωB97M-V, though it may start from a minimum beside that path, and every method's highest free energy is on that same path, which needn't be the lowest by the other methods. These calculations missed their check against measurements. ωB97M-V's barriers are 13 kJ/mol (17%) off on average for molecules in water, and order 49 of 53 clearly different pairs rightly, but its differences are about as far off as the measured ones are large. Against films' etch rates it's 27 kJ/mol (30%) off for Si, Ge and their compounds, and 44 (54%) too low for metals' oxides. It orders only 24 of 35 clear pairs of films rightly, and wrongly makes nitride faster than silica in dilute HF, and Ge slower than Si in H₂O₂.", "Water's own path also runs in such a bath, so a barrier above water's doesn't mean that this etchant slows the step."], "members": [{"member": "Si(NH₂)₃–NH₂", "ωB97M-V": -19.9, "PBE0-D3(BJ)": -21.7, "r²SCAN-D4": -21.7, "LC-ωPBE-D3(BJ)": -22.4, "CCSD(T)": -16.0, "ωB97M-V in C-PCM": -26.2}, {"member": "Si(OH)₃–NH₂", "ωB97M-V": 4.9, "PBE0-D3(BJ)": 5.0, "r²SCAN-D4": -0.7, "LC-ωPBE-D3(BJ)": 9.9, "CCSD(T)": 7.3, "ωB97M-V in C-PCM": -1.2}], "agreement": {"margin": 4.0, "all methods": {"on_each_member's_sign": {"agree": 1, "disagree": 0, "too_close_to_tell": 1}, "on_each_pair's_order": {"agree": 1, "disagree": 0}}, "PBE0-D3(BJ) against ωB97M-V": {"on_each_member's_sign": {"agree": 2, "disagree": 0}, "on_each_pair's_order": {"agree": 1, "disagree": 0}, "mean_difference": -0.85, "mean_absolute_difference_as_percent_of_the_mean_size": 7.7, "mean_absolute_difference_in_changes_between_members_as_percent_of_their_mean_size": 7.7}, "r²SCAN-D4 against ωB97M-V": {"on_each_member's_sign": {"agree": 1, "disagree": 0, "too_close_to_tell": 1}, "on_each_pair's_order": {"agree": 1, "disagree": 0}, "mean_difference": -3.7, "mean_absolute_difference_as_percent_of_the_mean_size": 29.8, "mean_absolute_difference_in_changes_between_members_as_percent_of_their_mean_size": 15.3}, "LC-ωPBE-D3(BJ) against ωB97M-V": {"on_each_member's_sign": {"agree": 2, "disagree": 0}, "on_each_pair's_order": {"agree": 1, "disagree": 0}, "mean_difference": 1.25, "mean_absolute_difference_as_percent_of_the_mean_size": 30.2, "mean_absolute_difference_in_changes_between_members_as_percent_of_their_mean_size": 30.2}, "CCSD(T) against ωB97M-V": {"on_each_member's_sign": {"agree": 2, "disagree": 0}, "on_each_pair's_order": {"agree": 1, "disagree": 0}, "mean_difference": 3.15, "mean_absolute_difference_as_percent_of_the_mean_size": 25.4, "mean_absolute_difference_in_changes_between_members_as_percent_of_their_mean_size": 6.0}, "ωB97M-V in C-PCM against ωB97M-V": {"on_each_member's_sign": {"agree": 1, "disagree": 0, "too_close_to_tell": 1}, "on_each_pair's_order": {"agree": 1, "disagree": 0}, "mean_difference": -6.2, "mean_absolute_difference_as_percent_of_the_mean_size": 50.0, "mean_absolute_difference_in_changes_between_members_as_percent_of_their_mean_size": 0.8}}}]}